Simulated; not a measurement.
{"title": "Ordered monolayers of R–OH (R = dodecyl) on bare rutile GeO₂(110)", "method": "Plane-wave PAW DFT in VASP 6.6.1, at 0 K with no vibrations. rev-vdW-DF2 relaxed the structures, and r²SCAN+rVV10, optB88-vdW and BEEF-vdW are single points on those. The three vdW-DFs use VASP's recommended PAW datasets at 500 eV, and r²SCAN+rVV10 harder ones at 600 eV. The single points have real-space projectors, a dipole correction and on a metal a finer mesh of k-points than the relaxations. Smearing is Gaussian, of 0.15 eV on a metal and otherwise 0.03, and energies are extrapolated to none. At each density, rigid molecules with extended chains were packed from random starts, the learned potential PET-MAD-S with D3 relaxed and varied the best of those, and DFT relaxed the lowest few. The free molecule is the lowest of up to four conformers, with its chain extended. A second search on the potential began from the lowest arrangements of the heads and their protons that it had found with ethyl tails.", "known_errors": "This kind of calculation missed our marks against measured monolayers, each of which was compared at its measured density, or else at the one with the lowest energy per molecule. For 33 layers the change of work function was off by 0.5 to 0.6 eV (69 to 87%, by the functional), mostly too negative, which is about as poor as guessing one value. Only 8 of those were measured from a clean face, and there rev-vdW-DF2 was off by 0.4 eV (56%). The tilts of 22 were off by 23° (109%), mostly too large. The thicknesses of 13 were off by 18%, and the densities of 18 by 19%, both mostly too small. The energies are unchecked. A second, harder search of 55 random layers found a packing over 0.1 eV lower for 3 of them, by up to 0.3 eV (16%). It moved their changes of work function, which depend strongly on the packing, by about 0.14 eV (12%) on average, and by up to 1.6 eV. Finer k-points moved 16 layers' energies by at most 0.02 eV (0.3% on average). The layer is a perfect crystal with at most three molecules in its cell, on a flat face. So small a cell can space the heads unevenly, which overstates a layer's crowding. A real layer has disordered chains, domains and pinholes, and may rebuild the face, as thiolates do on Cu, Ag and Au by binding adatoms. The search started from the stated form of the head, with acidic protons free to move, so another form may be lower. No barrier to forming the layer, or to its falling apart, was calculated. The energies leave out the entropy that a gas loses on binding, and any solvent, so they don't by themselves say which density forms. ", "face": {"name": "bare rutile GeO₂(110)", "made": "The slab was cut from the bulk crystal, with 4 trilayers, of which the lowest 2 are held. Its back is bare and relaxed. It keeps the lattice constants of r²SCAN+rVV10, and was relaxed again in each layer's own cell.", "caveat": "Binding on this face changes with the number of layers. On the bare slab, split water is bound about 0.1 eV (7%) more weakly than with five or six."}, "molecule": {"formula": "C₁₂H₂₆O", "smiles": "OCCCCCCCCCCCC", "R": "dodecyl"}, "equation": "R–OH → RO* + H*", "notation": "* marks what is on the face, and a negative energy is downhill from the clean face and the gas. The H* is on one of the face's anions. A tilt is from the face's normal, and the thickness runs from the clean face's highest atom to each molecule's highest, both other than H, and is averaged over the cell's molecules. The change of work function is that of the vacuum level over the face, against that under the slab. It leaves out band bending.", "layers": [{"molecules_per_nm²": 4.2, "area_per_molecule_Å²": 23.8, "molecules_in_the_cell": 3, "k_points": "2×3", "energy_of_the_equation_per_molecule_eV": {"rev-vdW-DF2": -2.21, "r²SCAN+rVV10": -2.41, "optB88-vdW": -2.66, "BEEF-vdW": -1.54}, "energy_per_area_in_rev-vdW-DF2_eV_per_nm²": -9.3, "change_of_work_function_eV": {"rev-vdW-DF2": -2.23, "r²SCAN+rVV10": -2.27, "optB88-vdW": -2.23, "BEEF-vdW": -2.18}, "tilt_of_each_tail_degrees": [41, 45, 42], "thickness_Å": 12.2, "gauche_bonds_within_the_cell's_tails": 0, "each_molecule's_bonds_to_the_face_Å": ["O–Ge 2.03", "O–Ge 1.96", "O–Ge 1.91"], "packings_relaxed_with_the_potential": 477, "DFT's_other_packings_above_it_eV_per_molecule": [0.04, 0.09], "notes_on_the_results": {"doubts": ["Protons moved as it relaxed. In each cell the molecules have given 2 to the face, where by the equation they give 3. The values are of the relaxed structure."]}}, {"molecules_per_nm²": 3.74, "area_per_molecule_Å²": 26.8, "molecules_in_the_cell": 2, "k_points": "2×3", "energy_of_the_equation_per_molecule_eV": {"rev-vdW-DF2": -2.38, "r²SCAN+rVV10": -2.59, "optB88-vdW": -2.84, "BEEF-vdW": -1.88}, "energy_per_area_in_rev-vdW-DF2_eV_per_nm²": -8.9, "change_of_work_function_eV": {"rev-vdW-DF2": -2.29, "r²SCAN+rVV10": -2.34, "optB88-vdW": -2.29, "BEEF-vdW": -2.25}, "tilt_of_each_tail_degrees": [48, 48], "thickness_Å": 11.4, "gauche_bonds_within_the_cell's_tails": 0, "each_molecule's_bonds_to_the_face_Å": ["O–Ge 1.93", "O–Ge 2.03"], "packings_relaxed_with_the_potential": 471, "DFT's_other_packings_above_it_eV_per_molecule": [0.08, 0.1], "notes_on_the_results": {"doubts": ["Protons moved as it relaxed. In each cell the molecules have given 1 to the face, where by the equation they give 2. The values are of the relaxed structure."]}}, {"molecules_per_nm²": 2.8, "area_per_molecule_Å²": 35.7, "molecules_in_the_cell": 1, "k_points": "3×3", "energy_of_the_equation_per_molecule_eV": {"rev-vdW-DF2": -2.42, "r²SCAN+rVV10": -2.63, "optB88-vdW": -2.87, "BEEF-vdW": -1.86}, "energy_per_area_in_rev-vdW-DF2_eV_per_nm²": -6.8, "change_of_work_function_eV": {"rev-vdW-DF2": -1.6, "r²SCAN+rVV10": -1.62, "optB88-vdW": -1.59, "BEEF-vdW": -1.54}, "tilt_of_each_tail_degrees": [59], "thickness_Å": 8.6, "gauche_bonds_within_the_cell's_tails": 0, "each_molecule's_bonds_to_the_face_Å": ["O–Ge 1.86"], "packings_relaxed_with_the_potential": 224, "DFT's_other_packings_above_it_eV_per_molecule": [0.03, 0.16]}], "between_the_densities": {"molecules_per_nm²_with_the_lowest_energy_per_molecule": {"rev-vdW-DF2": 2.8, "r²SCAN+rVV10": 2.8, "optB88-vdW": 2.8, "BEEF-vdW": 3.74}, "one_density_is_within_0.05_eV_of_the_lowest_in_every_method": true, "energy_of_each_added_molecule_eV": {"from 2.80 to 3.74 per nm²": {"rev-vdW-DF2": -2.3, "r²SCAN+rVV10": -2.5, "optB88-vdW": -2.7, "BEEF-vdW": -1.9}, "from 3.74 to 4.20 per nm²": {"rev-vdW-DF2": -0.9, "r²SCAN+rVV10": -1.0, "optB88-vdW": -1.3, "BEEF-vdW": 1.1}}, "note": "An added molecule's energy is a small difference between two layers, which magnifies their errors several times."}, "structure_of_one_layer": {"molecules_per_nm²": 4.2, "cell_Å": [[9.302, 6.722, 0.0], [-3.643, 5.041, 0.0], [0.0, 0.0, 48.0]], "atoms_Å": ["O 5.15 7.56 1.00 held", "Ge 6.97 5.04 2.46 held", "Ge 6.32 8.40 2.07 held", "O 7.46 6.82 2.16 held", "O 5.17 9.99 2.16 held", "O 5.15 7.56 3.44 held", "O 6.97 5.04 4.26 held", "Ge 5.15 7.56 5.28 held", "Ge 1.16 0.84 5.51 held", "O 5.60 9.39 5.39 held", "O 7.03 7.41 5.39 held", "O 6.97 5.04 6.68 held", "O 5.15 7.60 7.29", "Ge 6.96 5.06 8.67", "Ge 6.30 8.41 8.56", "O 7.41 6.87 8.55", "O 5.18 9.96 8.62", "O 5.15 7.54 9.80", "O 6.89 5.13 10.59", "Ge 5.08 7.64 11.81", "Ge 1.10 0.86 11.77", "O 5.58 9.43 11.67", "O 6.96 7.47 11.91", "O 6.99 5.01 13.06", "O 7.48 9.24 1.00 held", "Ge 9.30 6.72 2.46 held", "Ge -0.66 3.36 2.07 held", "O 0.48 1.78 2.16 held", "O -1.81 4.94 2.16 held", "O 7.48 9.24 3.44 held", "O 9.30 6.72 4.26 held", "Ge 7.48 9.24 5.28 held", "Ge 3.49 2.52 5.51 held", "O -1.38 4.35 5.39 held", "O 0.05 2.37 5.39 held", "O 9.30 6.72 6.68 held", "O 7.46 9.26 7.33", "Ge 9.28 6.74 8.63", "Ge -0.67 3.37 8.55", "O 0.45 1.84 8.55", "O -1.78 4.92 8.62", "O 7.49 9.22 9.81", "O 9.22 6.82 10.49", "Ge 7.45 9.28 11.73", "Ge 3.50 2.61 11.81", "O -1.40 4.38 11.64", "O 0.04 2.45 11.81", "O 9.32 6.73 12.96", "O 0.50 4.20 1.00 held", "Ge 2.32 1.68 2.46 held", "Ge 1.67 5.04 2.07 held", "O 2.81 3.46 2.16 held", "O 0.52 6.62 2.16 held", "O 0.50 4.20 3.44 held", "O 2.32 1.68 4.26 held", "Ge 0.50 4.20 5.28 held", "Ge 5.81 4.20 5.51 held", "O 0.95 6.03 5.39 held", "O 2.38 4.05 5.39 held", "O 2.32 1.68 6.68 held", "O 0.47 4.21 7.29", "Ge 2.31 1.70 8.66", "Ge 1.64 5.04 8.46", "O 2.76 3.51 8.53", "O 0.54 6.60 8.61", "O 0.53 4.21 9.78", "O 2.29 1.77 10.57", "Ge 0.46 4.27 11.73", "Ge 5.74 4.23 11.82", "O 0.98 6.09 11.68", "O 2.34 4.15 11.86", "O 2.35 1.66 13.05", "O 2.83 5.88 1.00 held", "Ge 4.65 3.36 2.46 held", "Ge 3.99 6.72 2.07 held", "O 5.13 5.14 2.16 held", "O 2.85 8.31 2.16 held", "O 2.83 5.88 3.44 held", "O 4.65 3.36 4.26 held", "Ge 2.83 5.88 5.28 held", "Ge 8.14 5.88 5.51 held", "O 3.28 7.71 5.39 held", "O 4.70 5.73 5.39 held", "O 4.65 3.36 6.68 held", "O 2.81 5.91 7.28", "Ge 4.63 3.39 8.62", "Ge 4.01 6.75 8.48", "O 5.10 5.20 8.53", "O 2.87 8.28 8.62", "O 2.85 5.84 9.68", "O 4.56 3.48 10.49", "Ge 2.80 5.92 11.45", "Ge 8.14 5.96 11.81", "O 3.19 7.71 11.62", "O 4.61 5.81 11.90", "O 4.64 3.37 13.00", "O -5.41 7.84 13.74", "C -5.33 6.77 14.75", "C -5.04 7.36 16.12", "C -5.88 8.57 16.52", "C -5.68 8.96 17.98", "C -6.40 10.24 18.39", "C -6.19 10.60 19.86", "C -6.93 11.86 20.29", "C -6.73 12.20 21.76", "C -7.50 13.44 22.22", "C -7.31 13.76 23.70", "C -8.11 14.98 24.16", "C -7.93 15.29 25.64", "H -4.56 6.05 14.45", "H -6.32 6.30 14.72", "H -3.96 7.61 16.20", "H -5.20 6.54 16.85", "H -6.95 8.35 16.33", "H -5.65 9.43 15.86", "H -6.01 8.13 18.63", "H -4.59 9.07 18.19", "H -7.49 10.12 18.19", "H -6.07 11.07 17.75", "H -5.11 10.72 20.06", "H -6.52 9.75 20.49", "H -6.61 12.72 19.66", "H -8.01 11.74 20.09", "H -7.03 11.34 22.38", "H -5.65 12.35 21.96", "H -8.58 13.29 22.01", "H -7.20 14.31 21.61", "H -6.24 13.92 23.91", "H -7.61 12.88 24.30", "H -7.82 15.86 23.55", "H -9.18 14.81 23.94", "H -8.24 14.43 26.27", "H -8.51 16.17 25.96", "H -6.87 15.49 25.88", "O 0.16 4.53 13.65", "C 1.31 4.65 14.52", "C 0.96 5.16 15.90", "C 0.27 6.53 16.02", "C 0.36 7.00 17.47", "C -0.38 8.30 17.79", "C -0.23 8.70 19.26", "C -0.98 9.98 19.63", "C -0.84 10.36 21.10", "C -1.61 11.62 21.48", "C -1.51 11.99 22.96", "C -2.31 13.25 23.30", "C -2.28 13.62 24.78", "H 2.02 5.36 14.06", "H 1.82 3.68 14.59", "H 1.92 5.22 16.44", "H 0.36 4.41 16.45", "H -0.79 6.46 15.72", "H 0.74 7.26 15.34", "H -0.03 6.20 18.14", "H 1.43 7.12 17.74", "H -1.45 8.18 17.54", "H 0.01 9.11 17.14", "H 0.84 8.83 19.50", "H -0.59 7.87 19.90", "H -0.62 10.82 19.00", "H -2.06 9.86 19.38", "H -1.19 9.51 21.73", "H 0.23 10.49 21.35", "H -2.68 11.49 21.21", "H -1.25 12.47 20.86", "H -0.45 12.14 23.24", "H -1.87 11.15 23.58", "H -1.92 14.10 22.70", "H -3.36 13.12 22.97", "H -2.75 12.83 25.39", "H -2.83 14.56 24.97", "H -1.25 13.76 25.14", "O 4.80 8.00 13.66", "C 4.10 7.08 14.52", "C 4.17 7.52 15.98", "C 3.48 8.84 16.31", "C 3.58 9.16 17.80", "C 2.89 10.46 18.21", "C 3.03 10.78 19.70", "C 2.34 12.08 20.12", "C 2.47 12.39 21.61", "C 1.76 13.67 22.03", "C 1.86 13.99 23.52", "C 1.12 15.27 23.90", "C 1.21 15.60 25.39", "H 4.53 6.07 14.41", "H 3.03 7.04 14.21", "H 5.22 7.55 16.30", "H 3.70 6.71 16.57", "H 2.41 8.79 16.00", "H 3.93 9.66 15.73", "H 3.15 8.33 18.39", "H 4.64 9.21 18.10", "H 1.81 10.41 17.95", "H 3.30 11.30 17.61", "H 4.11 10.84 19.96", "H 2.63 9.94 20.30", "H 2.74 12.92 19.53", "H 1.26 12.02 19.85", "H 2.08 11.54 22.20", "H 3.55 12.46 21.87", "H 0.69 13.60 21.74", "H 2.16 14.52 21.44", "H 2.93 14.08 23.80", "H 1.47 13.14 24.11", "H 1.52 16.11 23.31", "H 0.06 15.17 23.61", "H 0.78 14.79 26.01", "H 0.65 16.52 25.63", "H 2.25 15.75 25.71", "H 2.88 0.91 13.47", "H 8.31 10.18 13.87", "H 7.57 4.23 13.47"]}, "run_times": ["rev-vdW-DF2 relaxation of a molecule in VASP, with the learned potential PET-MAD-S choosing the steps, 2 runs (39 atoms): 307 to 348 s each on 32 vCPUs (AMD EPYC).", "single points of a molecule in VASP, in rev-vdW-DF2, optB88-vdW, BEEF-vdW (39 atoms): 486 s on 32 vCPUs (AMD EPYC).", "single points of a molecule in VASP, in r²SCAN+rVV10 (39 atoms): 448 s on 32 vCPUs (AMD EPYC).", "search over packings with the learned potential PET-MAD-S and D3, 12 runs (90 to 213 atoms): 552 to 3,217 s each on 32 vCPUs (AMD EPYC, Intel Xeon).", "rev-vdW-DF2 relaxation in VASP, with the learned potential PET-MAD-S choosing the steps, 16 runs (72 to 213 atoms): 412 to 3,970 s each on 32 vCPUs (AMD EPYC, Intel Xeon).", "single points in VASP, in rev-vdW-DF2, optB88-vdW, BEEF-vdW, 5 runs (72 to 213 atoms): 399 to 2,693 s each on 32 vCPUs (AMD EPYC, Intel Xeon).", "single points in VASP, in r²SCAN+rVV10, 6 runs (48 to 213 atoms): 664 to 4,959 s each on 32 vCPUs (AMD EPYC, Intel Xeon).", "single points in VASP, in rev-vdW-DF2, with spin, 3 runs (87 to 213 atoms): 732 to 1,624 s each on 32 vCPUs (AMD EPYC).", "search over packings with the learned potential PET-MAD-S and D3, 6 runs (57 to 87 atoms): 193 to 517 s each on 16 vCPUs (AMD EPYC, Intel Xeon).", "rev-vdW-DF2 relaxation in VASP, with the learned potential PET-MAD-S choosing the steps, 3 runs (48 atoms): 710 to 1,303 s each on 16 vCPUs (AMD EPYC, Intel Xeon).", "single points in VASP, in rev-vdW-DF2, optB88-vdW, BEEF-vdW (48 atoms): 1,333 s on 16 vCPUs (AMD EPYC)."]}